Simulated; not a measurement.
{"property": "how strain changes a point defect's energies", "host": "β-Si3N4", "formula": "Si3N4", "defect": "C on a site of N paired with Si on a site of N", "symbol": "C_N–Si_N", "method": "Plane-wave PAW DFT, in a supercell of 168 sites with one k-point away from Γ, Gaussian smearing of 0.01 eV and no symmetry, at 0 K and without vibrations, dispersion or spin–orbit coupling. Each charge starts from its own lowest site, structure and spin, which a search of many sites, rebonded shapes and random moves had found in r²SCAN and HSE06, without strain and with an older build. HSE06 relaxed the atoms to 0.005 eV/Å without strain, and to 0.01 at each strain of the series. DD-r²SCAN and r²SCAN each moved the atoms again, without strain. Each method has its own lattice and elastic constants, and its cutoff's middle is 510 eV in HSE06, 570 eV in DD-r²SCAN and 570 eV in r²SCAN. DD-r²SCAN is a dielectric-dependent global hybrid on r²SCAN, whose 24.8% of exact exchange is the inverse of r²SCAN's optical permittivity. Each relaxed cell was searched for lower electronic states. A strained one starts from the unstrained structure and magnetic order, so another form may come lower under strain. Dipoles come from the stress less the perfect supercell's, averaged over the defect's own symmetry. Charged formation energies have Kumagai and Oba's correction, with r²SCAN's static permittivity and its slope in the strain. Their dipoles take the band edge's own slope, in place of the program's estimated offset.", "known_error": "Against measurements, and as a share of their mean size, HSE06 missed the volumes of 12 dopants in Si, Ge, GaAs and diamond by 20% on average, the pressure shifts of 16 levels in Si, Ge, GaAs and InP by 19%, and the traceless dipoles of 6 defects in Si and diamond by 26%, with every clear sign right. Most of those levels' shifts are largely the band's own. No other host was checked, and so no oxide or nitride.", "definitions": "Strain and stress are positive in tension. The conventional cell's a lies along x and its b in the plane of x and y, and tensors are listed as xx, yy, zz, yz, xz and xy. The elastic dipole is minus the formation energy's slope in the strain, with the atoms' chemical potentials fixed. The relaxation volume is that energy's slope in the pressure, where 1 Å³ is 6.24 meV/GPa. It's the crystal's change of volume at a fixed number of sites. An atom's listed neighbours are only its nearest, and may leave out bonds that are over about a tenth longer. A charged defect's values depend on where its electrons go, and have the Fermi level tied to the valence band's top unless they name the conduction band. Where a strain splits either edge, dipoles and slopes take its mean, while the series takes the highest valence state and the lowest conduction one. Under biaxial strain the crystal is a film on the named plane with a free face, and under uniaxial stress a bar along the named direction with free sides, both by linear elasticity. Slopes are for the printed orientation under each equivalent plane or direction. The series takes at each sign the one that lowers the energy most, as if the defect could turn. Each charge is oriented and turned by itself, so the difference of two charges' printed slopes needn't be a level's. The values hold only for the printed form and its copies under the host's symmetry. Any form on an unlike site or along an unlike bond wasn't strained, though it can lie close in energy and have slopes of the other sign.", "notes": ["At the charge -2: In the search this pair lay above its separated parts at every Fermi level, so it isn't bound, and would last only while they can't move.", "By the search it can also take the charge +2 and +4, at which it wasn't strained."], "host_crystal": {"space_group": "P6_3/m", "a_b_c_Å": {"HSE06": [7.598, 7.598, 2.903], "DD-r²SCAN": [7.566, 7.566, 2.892], "r²SCAN": [7.605, 7.605, 2.906]}, "volume_per_atom_Å3": {"HSE06": 10.36, "DD-r²SCAN": 10.24, "r²SCAN": 10.4}, "bulk_modulus_GPa": {"HSE06": 257, "DD-r²SCAN": 269, "r²SCAN": 254}, "elastic_constants_in_HSE06_GPa": {"C11": 439, "C12": 199, "C13": 116, "C33": 571, "C44": 109, "C66": 120}, "band_gap_eV": {"HSE06": 5.78, "DD-r²SCAN": 7.01, "r²SCAN": 4.99}, "gap_under_pressure_meV_per_GPa": {"HSE06": 13.8, "DD-r²SCAN": 14.1, "r²SCAN": 14.4}, "dipole_to_add_per_unit_charge_for_the_conduction_band_in_HSE06_eV": [-4.3, -4.3, 21.1, 0.0, 0.0, 0.0]}, "states": [{"charge": 0, "net_spin_μB": 0, "structure_in_HSE06": {"point_group_within_0.1_Å": "3", "in_words": "One C has 4 Si at 1.86 to 1.92 Å, and lies 0.38 Å from a site of N, which in the perfect crystal has 3 neighbours at a mean 1.73 Å. One Si has 1 C at 1.92 Å and 3 Si at 2.17 Å, and lies 0.60 Å from a site of N, which in the perfect crystal has 3 neighbours at a mean 1.73 Å. The host's other largest moves are Si by 0.38 Å, Si by 0.38 Å, Si by 0.38 Å and N by 0.34 Å.", "nearest_atoms_Å": ["Si 0.00 0.00 -0.96", "C 0.00 0.00 0.96", "Si -0.21 -1.81 1.29", "Si -1.47 1.09 1.29", "Si 1.68 0.73 1.29", "Si -0.21 -2.09 -1.53", "Si -1.71 1.22 -1.53", "Si 1.91 0.87 -1.53", "N 2.71 0.41 -0.07"]}, "Bader_charges_and_volumes_in_HSE06": "C -2.85 e and 16.5 Å³; Si +2.12 e and 7.2 Å³; the perfect host's N -2.39 e and 15.7 Å³; the perfect host's Si +3.19 e and 3.2 Å³", "elastic_dipole_eV": {"HSE06": [38.9, 38.9, 8.3, 0.0, 0.0, 0.0], "DD-r²SCAN": [40.5, 40.5, 8.6, 0.0, 0.0, 0.0], "r²SCAN": [38.8, 38.8, 8.0, 0.0, 0.0, 0.0]}, "relaxation_volume_Å3": {"HSE06": 18.4, "DD-r²SCAN": 18.3, "r²SCAN": 18.5}, "slopes_of_the_formation_energy": {"meV_per_%_of_biaxial_strain": {"(0 0 1)": {"HSE06": -744, "DD-r²SCAN": -775, "r²SCAN": -743}}, "meV_per_%_of_strain_under_uniaxial_stress": {"[1 0 0], [1 1 0], [0 1 0]": {"HSE06": -214, "DD-r²SCAN": -223, "r²SCAN": -215}}}}, {"charge": -2, "net_spin_μB": 0, "structure_in_HSE06": {"point_group_within_0.1_Å": "1", "in_words": "One C has 3 Si at 1.74 to 1.75 Å, and lies on a site of N, which in the perfect crystal has 3 neighbours at a mean 1.73 Å. One Si lies between the sites, with 3 Si at 2.13 to 2.18 Å. A site of N, which in the perfect crystal has 3 neighbours at a mean 1.73 Å, is empty, with 2 Si at 1.83 Å and 1 Si at 2.03 Å from its middle. The host's other largest moves are N by 0.33 Å, N by 0.32 Å and Si by 0.30 Å.", "nearest_atoms_Å": ["Si -1.63 -0.06 -0.47", "C 2.19 0.23 0.96", "Si 2.22 1.21 -0.48", "Si 2.42 -1.50 0.96", "Si 2.22 1.19 2.41", "Si -0.53 -1.16 1.05", "Si -0.58 -1.16 -2.02", "Si -0.71 1.86 -0.49", "N -1.50 2.31 1.06", "N -1.51 2.31 -2.03"]}, "elastic_dipole_eV": {"HSE06": [6.1, 38.1, 31.9, -0.3, -0.4, 3.9], "DD-r²SCAN": [6.2, 40.7, 33.3, -0.3, -0.4, 4.3], "r²SCAN": [6.2, 39.1, 31.8, -0.3, -0.4, 4.0]}, "relaxation_volume_Å3": {"HSE06": 15.7, "DD-r²SCAN": 15.8, "r²SCAN": 16.1}, "relaxation_volume_with_the_Fermi_level_at_the_conduction_band_Å3": {"HSE06": 11.2, "DD-r²SCAN": 11.3, "r²SCAN": 11.5}, "slopes_of_the_formation_energy": {"meV_per_%_of_biaxial_strain": {"(0 0 1)": {"HSE06": -312, "DD-r²SCAN": -336, "r²SCAN": -327}}, "meV_per_%_of_strain_under_uniaxial_stress": {"[1 0 0]": {"HSE06": 138, "DD-r²SCAN": 149, "r²SCAN": 140}, "[1 1 0]": {"HSE06": -252, "DD-r²SCAN": -273, "r²SCAN": -261}, "[0 1 0]": {"HSE06": -155, "DD-r²SCAN": -167, "r²SCAN": -163}}}}], "levels": [{"transition": "(0/-2)", "notes": ["These charges' lowest forms are different centres, on unlike sites, along unlike axes or with their parts exchanged. So this level and its shifts hold only if the defect can move from one to the other."], "above_the_valence_band_eV": {"HSE06": 4.54, "DD-r²SCAN": 5.15, "r²SCAN": 3.87}, "growth_of_its_distance_from_the_valence_band_meV_per_GPa": {"HSE06": -8, "DD-r²SCAN": -8, "r²SCAN": -7}, "growth_of_its_distance_from_the_conduction_band_meV_per_GPa": {"HSE06": 22, "DD-r²SCAN": 22, "r²SCAN": 22}}], "agreement_of_the_methods": "Each of the defect's volumes and slopes has 3 methods. Of the 11 that aren't close to zero, they agree on every sign, and their range is a median 4% of the largest size. They agree on the order of the charges' volumes.", "series_in_HSE06": {"hydrostatic_pressure": {"volume_change_%": [-1.5, 0.0, 1.5], "pressure_GPa": [3.96, 0.0, -3.74], "band_gap_eV": [5.837, 5.784, 5.731], "charge_0": {"change_in_formation_energy_meV": [444, 0, -439], "mean_distance_from_C_to_its_4_nearest_Si_Å": [1.863, 1.873, 1.883], "mean_distance_from_Si_to_its_1_nearest_C_Å": [1.913, 1.92, 1.927]}, "charge_-2": {"change_in_formation_energy_meV": [370, 0, -379], "mean_distance_from_C_to_its_3_nearest_Si_Å": [1.736, 1.743, 1.751], "mean_distance_from_Si_to_its_3_nearest_Si_Å": [2.158, 2.161, 2.164]}, "(0/-2)_between_different_centres_above_the_valence_band_eV": [4.508, 4.545, 4.575]}, "biaxial_strain_on_(0 0 1)": {"strain_%": [-2.0, -1.0, 0.0, 1.0, 2.0], "stress_GPa": [-12.24, -6.02, 0.0, 5.8, 11.34], "volume_change_per_unit_strain": 1.59, "band_gap_eV": [5.433, 5.61, 5.784, 5.918, 5.763], "rise_of_the_valence_top_beyond_its_mean_slope_meV": [2, 1, 0, 1, 4], "charge_0": {"change_in_formation_energy_meV": [1448, 735, 0, -751, -1513], "mean_distance_from_C_to_its_4_nearest_Si_Å": [1.848, 1.86, 1.873, 1.886, 1.899], "mean_distance_from_Si_to_its_1_nearest_C_Å": [1.901, 1.911, 1.92, 1.93, 1.938]}, "charge_-2": {"change_in_formation_energy_meV": [572, 297, 0, -318, -657], "mean_distance_from_C_to_its_3_nearest_Si_Å": [1.73, 1.737, 1.743, 1.75, 1.757], "mean_distance_from_Si_to_its_3_nearest_Si_Å": [2.155, 2.158, 2.161, 2.165, 2.169]}, "(0/-2)_between_different_centres_above_the_valence_band_eV": [4.107, 4.326, 4.545, 4.761, 4.973]}, "uniaxial_stress_along_[1 0 0]_unless_another_is_named": {"strain_%": [-1.0, 0.0, 1.0], "stress_GPa": [-3.38, 0.0, 3.43], "volume_change_per_unit_strain": 0.46, "band_gap_eV": [5.732, 5.784, 5.831], "charge_0": {"change_in_formation_energy_meV": [209, 0, -219], "mean_distance_from_C_to_its_4_nearest_Si_Å": [1.869, 1.873, 1.877], "mean_distance_from_Si_to_its_1_nearest_C_Å": [1.917, 1.92, 1.923]}, "charge_-2": {"direction": ["[1 0 0]", null, "[1 1 0]"], "change_in_formation_energy_meV": [-143, 0, -256], "mean_distance_from_C_to_its_3_nearest_Si_Å": [1.744, 1.743, 1.746], "mean_distance_from_Si_to_its_3_nearest_Si_Å": [2.162, 2.161, 2.163]}, "(0/-2)_between_different_centres_above_the_valence_band_eV": [4.369, 4.545, 4.527]}}, "run_times": ["HSE06 relaxation and search for lower states of the perfect supercell, in the DFT code (168 atoms): 25 s on one H200.", "HSE06 relaxation and search for lower states, in the DFT code, 2 runs (168 atoms): 23 to 25 s each on one H100.", "HSE06 relaxations and searches for lower states under strain of the perfect supercell, in the DFT code, 3 runs (168 atoms): 36 to 72 s each on one H200.", "HSE06 relaxations and searches for lower states under strain, in the DFT code, 2 runs (168 atoms): 131 to 135 s each on one H100.", "HSE06 relaxations and searches for lower states under strain of the perfect supercell, in the DFT code (168 atoms): 38 s on one H100.", "DD-r²SCAN relaxation and search for lower states of the perfect supercell, in the DFT code (168 atoms): 33 s on one H100.", "DD-r²SCAN relaxation and search for lower states, in the DFT code, 2 runs (168 atoms): 32 to 33 s each on one H100.", "r²SCAN relaxation and search for lower states of the perfect supercell, in the DFT code (168 atoms): 95 s on 8 vCPUs (AMD EPYC).", "r²SCAN relaxation and search for lower states, in the DFT code, 2 runs (168 atoms): 119 to 150 s each on 8 vCPUs (AMD EPYC 9755)."]}